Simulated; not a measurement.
{"property": "ideal tensile strength", "host": "SiC", "host_structure": "wurtzite", "load": "tension along [0 0 0 1]", "series": ["Ideal strengths of wurtzite SiC", "The ideal strength of wurtzite crystals in tension along [0 0 0 1]"], "definition": "The crystal is stretched along [0 0 0 1], which is z, with its atoms and the other five stresses relaxed. The x axis is along [2 -1 -1 0]. The ideal strength is the first peak of the true stress against the engineering strain, along a path that keeps the cell's periodicity and the symmetry that the load leaves. It is an upper bound for a crystal with no defects, and real ones usually fail far below it.", "method": "r²SCAN, PBEsol and RPBE each relaxed the crystal and followed its own path, in VASP 6.6.1 (a patched build), in a cell of 4 atoms with 3,000 k-points and Gaussian smearing of 0.1 eV. All values are from plane waves to 600 eV and the PAW datasets Si and C_GW_new. Stresses were corrected for the basis's Pulay stress. An optimiser of ours relaxed whatever the load's symmetry leaves free, until what was left should change the stress by about 1% or 0.02 GPa, though a point, even the peak, can be some 6% high where the crystal is about to give way. The highest point was then nudged, within that symmetry, and relaxed again more tightly. A fall of under 2% or 0.03 GPa isn't counted as a peak. The peak is the highest calculated point, so its strain can be off by half a step, and its stress can be about 2% low. HSE06 is a single point at r²SCAN's peak, on 192 k-points. Its stress is the slope of its energy along that path, with r²SCAN's change to the finer mesh added, so it only estimates its own peak. The runs had no spin. r²SCAN's path was tested near its highest stress, and further back if it was unstable there. The test took the phonons by finite displacements (Phonopy), at the 8 wavevectors of a supercell of 32 atoms with 81 k-points, and long waves in every direction from the elastic constants under that stress. It misses instabilities at other wavevectors, and any that has healed by that strain. Wavevectors are in the conventional cell's reciprocal vectors. Gaps are those on the k-mesh. There is no spin–orbit coupling, zero-point motion or temperature.", "known_errors": "On the cases calculated so far, the main method missed its check against published measurements, most of them taken from abstracts or at second hand: the limit in tension should be at least the strength of the best whiskers, nanowires and sheets, and was 2.4 times that at the median of 31 axes. But it was over 10% below in 5, mostly fcc metals along [1 1 0], whose measurements are themselves doubtful. Over all, the order was right in 84% of the pairs whose measurements differ by over 30%. In a sample of cases, a finer k-mesh with less smearing moved most peaks by under 1%, but several metals' by up to 7%. Where a curve pauses, the mesh can also decide whether that pause counts as the first peak, and so change the value severalfold. Single points in a second code, our DFT code, on the same structures gave most peak stresses within 2%, and all over 1 GPa within 6%. Where PBEsol's peak was estimated in the same way as HSE06's, as a test, it missed that functional's own by 1% at the median, but by over 10% in a few cases.", "peak_stress_GPa": {"r2SCAN": 48.2, "PBEsol": 48.2, "RPBE": 42.9, "HSE06": 51.1}, "agreement": "The methods span 8.2 GPa, or 17% of their mean size.", "strain_at_the_peak_percent": {"r2SCAN": 15.0, "PBEsol": 15.0, "RPBE": 15.0}, "how_the_path_ends": {"r2SCAN, PBEsol and RPBE": "The stress passes through a smooth peak."}, "earlier_instability": "In r²SCAN no tested phonon or long wave is clearly unstable at a strain of 12.5%, where the stress is 98% of its highest.", "peak_stress_over_modulus_under_this_load_r2SCAN": 0.084, "unstrained_crystal": {"space_group": "P6_3mc (186)", "conventional_cell_to_which_the_indices_refer": {"r2SCAN": {"a_ang": 3.074, "c_ang": 5.047, "gamma": 120.0}, "PBEsol": {"a_ang": 3.078, "c_ang": 5.051, "gamma": 120.0}, "RPBE": {"a_ang": 3.105, "c_ang": 5.096, "gamma": 120.0}}, "modulus_under_this_load_from_the_elastic_constants_r2SCAN_GPa": 571, "the_same_from_a_parabola_through_the_path's_first_three_points_r2SCAN_GPa": 572, "structure_r2SCAN": {"cell_ang": [[3.074, 0.0, 0.0], [-1.537, 2.662, 0.0], [0.0, 0.0, 5.047]], "atoms_ang": ["Si 0.000 1.775 0.003", "Si 1.537 0.887 2.526", "C 0.000 1.775 1.900", "C 1.537 0.887 4.423"]}}, "path_r2SCAN": {"columns": ["strain_percent", "stress_GPa", "energy_meV_per_atom", "volume_change_percent", "strain_along_x_percent", "strain_along_y_percent", "the_Si–C_bond_that_stretches_most_ang", "gap_eV"], "rows": ["0.0 | 0.0 | 0.0 | 0.0 | 0.0 | 0.0 | 1.897 | 2.65", "1.0 | 5.6 | 1.8 | 0.9 | -0.1 | -0.1 | 1.911 | 2.59", "2.5 | 13.5 | 11.0 | 2.2 | -0.2 | -0.2 | 1.934 | 2.51", "5.0 | 25.4 | 42.4 | 4.4 | -0.3 | -0.3 | 1.977 | 2.41", "7.5 | 35.1 | 91.0 | 6.8 | -0.3 | -0.3 | 2.028 | 2.38", "10.0 | 42.5 | 153.3 | 9.2 | -0.4 | -0.4 | 2.086 | 2.42", "12.5 | 47.0 | 225.1 | 11.7 | -0.4 | -0.4 | 2.155 | 2.43", "15.0 | 48.2 | 301.6 | 14.2 | -0.3 | -0.3 | 2.239 | 2.4", "16.2 | 47.5 | 339.9 | 15.5 | -0.3 | -0.3 | 2.285 | 2.3", "17.5 | 46.1 | 377.1 | 16.9 | -0.3 | -0.3 | 2.335 | 2.16"]}, "tests_of_stability_r2SCAN": {"columns": ["strain_percent", "lowest_phonon", "stiffness_of_the_softest_long_wave_GPa"], "rows": ["12.5 | 5.58 THz at q = (0, 0, 0.5) | 108.5"]}, "path_PBEsol_strain_percent_and_stress_GPa": "0.0 0.0; 1.0 5.26; 2.5 12.8; 5.0 24.2; 7.5 33.8; 10.0 41.2; 12.5 46.2; 15.0 48.2; 17.5 47.2", "path_RPBE_strain_percent_and_stress_GPa": "0.0 0.0; 1.0 5.02; 2.5 12.2; 5.0 22.8; 7.5 31.5; 10.0 38.1; 12.5 42.0; 15.0 42.9; 16.2 42.3; 17.5 40.9", "at_the_highest_stress_r2SCAN": {"space_group": "P6_3mc (186)", "stresses_xx_yy_zz_yz_xz_xy_GPa_tension_positive": [-0.02, -0.02, 48.2, 0.0, 0.0, 0.0], "bonds_in_the_cell_with_their_lengths_unstrained_and_here_ang": ["2 Si–C: 1.90 to 2.24", "6 Si–C: 1.88 to 1.89"], "structure": {"cell_ang": [[3.064, 0.0, 0.0], [-1.532, 2.653, 0.0], [0.0, 0.0, 5.804]], "atoms_ang": ["Si 0.000 1.769 -0.025", "Si 1.532 0.884 2.877", "C 0.000 1.769 2.213", "C 1.532 0.884 5.115"]}}, "gaps_there_on_HSE06's_mesh_eV": {"HSE06": 3.18, "r2SCAN": 2.48}, "run_times": ["r²SCAN relaxation of the crystal, in VASP (4 atoms): 147 s on 16 vCPUs (AMD EPYC).", "r²SCAN relaxations along the path, in VASP (4 atoms): 322 s on 16 vCPUs (AMD EPYC).", "HSE06 single point at the peak, in VASP (4 atoms): 160 s on 32 vCPUs (AMD EPYC).", "r²SCAN single point at the peak, in VASP (4 atoms): 20 s on 16 vCPUs (AMD EPYC).", "r²SCAN phonons and stiffness of the unstrained crystal, in VASP (32 atoms): 774 s on 32 vCPUs (Intel Xeon).", "r²SCAN phonons and stiffness of the strained crystal, in VASP (32 atoms): 581 s on 32 vCPUs (AMD EPYC).", "PBEsol relaxation of the crystal, in VASP (4 atoms): 32 s on 16 vCPUs (AMD EPYC).", "PBEsol relaxations along the path, in VASP (4 atoms): 172 s on 16 vCPUs (AMD EPYC).", "RPBE relaxation of the crystal, in VASP (4 atoms): 30 s on 16 vCPUs (AMD EPYC).", "RPBE relaxations along the path, in VASP (4 atoms): 182 s on 16 vCPUs (AMD EPYC)."]}